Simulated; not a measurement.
{"formula": "Zr3MnSi2", "space_group": "Pnma", "property": "plasma frequency and Fermi velocity", "method": {"name": "r²SCAN", "program": "The DFT code and BoltzTraP2 26.3.1", "known_error": "In our tests on 28 metals, its plasma frequencies missed the measured ones by 13% in the median and were mostly too high, most of all in the magnets Fe and FeSn, at 1.7 and 2.6 times the measured."}, "notes": ["BoltzTraP2 interpolated the bands from 2591 irreducible k-points. The sums over the Fermi surface are at 300 K, without spin–orbit coupling. The plasma frequency is Drude's, unscreened. All electrons are taken to have one mean free path λ, which isn't calculated. Correlations that make electrons heavier are left out.", "These are the figures of the magnetic order that is given, and can change much with that order.", "The remaining notes are on the crystal's structure and ground state.", "r²SCAN can give a metal moments that are too large, or that the real one lacks, and can choose the wrong order."], "caution": "The crystal's structure or ground state is in some doubt; see the notes after the results.", "values": {"plasma_frequency_eV": 1.76, "rms_fermi_velocity_1e5_m_per_s": 1.97, "resistivity_times_mean_free_path_1e-16_ohm_m2": 34.0, "lowest_plasma_frequency_eV": 1.68, "highest_plasma_frequency_eV": 1.86, "resistivity_times_mean_free_path_along_best_axis_1e-16_ohm_m2": 32.4, "resistivity_times_mean_free_path_along_worst_axis_1e-16_ohm_m2": 36.1}, "structure": {"cell": {"a": 10.816, "b": 4.049, "c": 9.866}, "sites": [["Zr", "4c", 0.0433, 0.25, 0.1363], ["Zr", "4c", 0.2263, 0.25, 0.8182], ["Zr", "4c", 0.3424, 0.25, 0.103], ["Mn", "4c", 0.1012, 0.25, 0.427], ["Si", "4c", 0.3215, 0.25, 0.5125], ["Si", "4c", 0.4912, 0.25, 0.8307]], "relaxed_in": "r²SCAN", "starting_structure": "a guess, made by putting other elements into a known structure and scaling its cell"}, "ground_state": {"method": "r²SCAN", "program": "dft", "energy_above_hull_meV_per_atom": 123, "magnetic_order": "antiferromagnetic"}, "notes_on_the_results": {"notes": ["The plasma frequency is 1.86 eV along a, 1.73 along c and 1.68 along b, with a root mean square of 1.76. On their own k-mesh, these sums have 0.55 states per eV and atom at the Fermi level.", "The resistivity times λ is 32.4 × 10⁻¹⁶ Ω m² along a, 33.7 along b and 36.1 along c, with a harmonic mean of 34.0.", "The remaining notes are on the crystal's structure and ground state.", "The crystal's relaxation moved far from the starting structure."]}, "run_times": {"this_property": ["r²SCAN single point with band energies, 17 runs (24 atoms, 240 k-points, spin-polarised): from 2.3 min (bands at 137 k-points) to 5.4 min (bands at 320 k-points) on 16 vCPUs (Intel Xeon), summing to 60 min.", "BoltzTraP2, band interpolation and Boltzmann transport, 5 runs (24 atoms): from 5 s (24 bands, 59 irreducible k-points) to 45 s (24 bands, 2,591 irreducible k-points) on 4 vCPUs (Intel Xeon), summing to 78 s.", "Together these used 16 vCPU-hours."]}}